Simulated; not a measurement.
{"series": "Reactions of Ru(C2H5)Cp(CO) at models of a dielectric's sites", "what_changes": "the site", "about": "These values are gathered from the members' own records, and the series may have further members that aren't given here. A pair of members is compared in the methods that have both. The methods disagree on it if two put it in opposite orders, each by more than any stated margin, and it's otherwise too close to tell if one is within that margin. Signs are counted likewise. A percentage is null where the mean size is within the margin. Agreement between methods doesn't show that they're right.", "quantities": [{"quantity": "the reaction's enthalpy at 298 K, in kJ/mol", "methods_and_checks": ["Single points in def2-TZVPD in PySCF, on ωB97X-D3(BJ) structures (or in a few cases ωB97X-V's) that the learned potential OrbMol-v2 proposed, with harmonic thermal terms. Each is one reaction of free molecules in the gas, which was listed by rule, and the pair may react faster in another way. Against measurements on small molecules, ωB97M-V missed three of our five marks. Its reaction enthalpies are off by 7 kJ/mol on average (8%) in 27 cases with no transition metal, which passed, and by 20 (24%) in 14 with one, which missed. Its 16 rates of abstraction are off threefold on average, which passed. Its 12 other rates are off twentyfold, and their changes between like cases by 106%, which missed. The worst are its only two of transition metals: Ti(NMe2)4 with NH3 is ten million times too slow, for no known reason, and Fe(CO)4 with H2, which changes spin, 20,000 times too fast. Its 20 activation energies are off by 7 kJ/mol (42%), which missed. In that order CCSD(T), which lacks that Ti case, is off by 6%, 16%, elevenfold, eightfold and 21%. Four more cases have no calculated rate. Nearly all the rates are of silanes and germanes, and none is of Mo, W, Ru, Rh or Ir, nor of an exchange between centres, a silylation, an addition to an oxo or a transfer of O. The second reactant is a small molecule that stands for one site of a surface, and its other groups only cap the bonds that would go on into the solid. It's free in the gas, so it lacks the solid's stiffness, crowding and neighbouring sites, and a cap that bends round and binds can set a value or a trend. Each molecule is taken as a monomer, though some dimerise, as many of Al's do. No site's model was checked against a measurement on a surface. So a small difference between two sites may be chance."], "members": [{"member": "a geminal silanol (silica, as Si(OH)2(OSiH3)2), at its H–OSi(OH)(OSiH3)2: Ru(C2H5)Cp(CO) + Si(OH)2(OSiH3)2 → RuH(OSi(OH)(OSiH3)2)(C2H5)Cp(CO) (Cp is cyclopentadienyl, C5H5)", "note": "Ru(C2H5)Cp(CO) is a fragment of the precursor Ru(C2H5)Cp(CO)2, and the cost of making it is left out. Its own record has doubts.", "ωB97M-V": 20.0, "PW6B95-D3(BJ)": 24.6, "PBE0-D3(BJ)": 23.6, "r²SCAN-D4": 1.3}, {"member": "a hydride (silica, as SiH(OSiH3)3), at its H–Si(OSiH3)3: Ru(C2H5)Cp(CO) + SiH(OSiH3)3 → RuH(Si(OSiH3)3)(C2H5)Cp(CO) (Cp is cyclopentadienyl, C5H5)", "note": "Ru(C2H5)Cp(CO) is a fragment of the precursor Ru(C2H5)Cp(CO)2, and the cost of making it is left out. Its own record has doubts.", "ωB97M-V": -111.5, "PW6B95-D3(BJ)": -105.2, "PBE0-D3(BJ)": -117.1, "r²SCAN-D4": -117.5}, {"member": "a hydroperoxide (silica, as Si(OOH)(OSiH3)3), at its H–OOSi(OSiH3)3: Ru(C2H5)Cp(CO) + Si(OOH)(OSiH3)3 → RuH(OOSi(OSiH3)3)(C2H5)Cp(CO) (Cp is cyclopentadienyl, C5H5)", "note": "Ru(C2H5)Cp(CO) is a fragment of the precursor Ru(C2H5)Cp(CO)2, and the cost of making it is left out. Its own record has doubts.", "ωB97M-V": -4.5, "PW6B95-D3(BJ)": -0.5, "PBE0-D3(BJ)": 2.5, "r²SCAN-D4": -25.9}, {"member": "a lone silanol (silica, as Si(OH)(OSiH3)3), at its H–OSi(OSiH3)3: Ru(C2H5)Cp(CO) + Si(OH)(OSiH3)3 → RuH(OSi(OSiH3)3)(C2H5)Cp(CO) (Cp is cyclopentadienyl, C5H5)", "note": "Ru(C2H5)Cp(CO) is a fragment of the precursor Ru(C2H5)Cp(CO)2, and the cost of making it is left out. Its own record has doubts.", "ωB97M-V": 18.7, "PW6B95-D3(BJ)": 21.1, "PBE0-D3(BJ)": 22.8, "r²SCAN-D4": 3.3}, {"member": "a lone silanol, in its smallest model (silica, as SiH3OH), at its H–OSiH3: Ru(C2H5)Cp(CO) + SiH3OH → RuH(OSiH3)(C2H5)Cp(CO) (Cp is cyclopentadienyl, C5H5)", "note": "Ru(C2H5)Cp(CO) is a fragment of the precursor Ru(C2H5)Cp(CO)2, and the cost of making it is left out. Its own record has doubts.", "ωB97M-V": 40.8, "PW6B95-D3(BJ)": 44.0, "PBE0-D3(BJ)": 41.6, "r²SCAN-D4": 16.8}, {"member": "a methyl (a low-k SiOCH, as Si(CH3)(OSiH3)3), at its Si–CH3: Ru(C2H5)Cp(CO) + Si(CH3)(OSiH3)3 → Ru(Si(OSiH3)3)(C2H5)(CH3)Cp(CO) (Cp is cyclopentadienyl, C5H5)", "note": "Ru(C2H5)Cp(CO) is a fragment of the precursor Ru(C2H5)Cp(CO)2, and the cost of making it is left out. Its own record has doubts.", "ωB97M-V": 3.4, "PW6B95-D3(BJ)": 7.1, "PBE0-D3(BJ)": 2.9, "r²SCAN-D4": 0.3}, {"member": "a pair of neighbouring silanols (silica, as HOSiH2OSiH2OH), at its H–OSiH2OSiH2OH: Ru(C2H5)Cp(CO) + HOSiH2OSiH2OH → RuH(OSiH2OSiH2OH)(C2H5)Cp(CO) (Cp is cyclopentadienyl, C5H5)", "note": "Ru(C2H5)Cp(CO) is a fragment of the precursor Ru(C2H5)Cp(CO)2, and the cost of making it is left out. Its own record has doubts.", "ωB97M-V": 22.5, "PW6B95-D3(BJ)": 25.7, "PBE0-D3(BJ)": 24.8, "r²SCAN-D4": 2.5}, {"member": "a phenolic hydroxyl (an oxidised carbon mask, or a resist, as C6H5OH), at its H–OC6H5: Ru(C2H5)Cp(CO) + C6H5OH → RuH(OC6H5)(C2H5)Cp(CO) (Cp is cyclopentadienyl, C5H5)", "note": "Ru(C2H5)Cp(CO) is a fragment of the precursor Ru(C2H5)Cp(CO)2, and the cost of making it is left out. Its own record has doubts.", "ωB97M-V": 37.6, "PW6B95-D3(BJ)": 42.1, "PBE0-D3(BJ)": 39.3, "r²SCAN-D4": 12.2}, {"member": "a silanol beside a fluoride (silica, as SiF(OH)(OSiH3)2), at its H–OSiF(OSiH3)2: Ru(C2H5)Cp(CO) + SiF(OH)(OSiH3)2 → RuH(OSiF(OSiH3)2)(C2H5)Cp(CO) (Cp is cyclopentadienyl, C5H5)", "note": "Ru(C2H5)Cp(CO) is a fragment of the precursor Ru(C2H5)Cp(CO)2, and the cost of making it is left out. Its own record has doubts.", "ωB97M-V": 18.3, "PW6B95-D3(BJ)": 23.6, "PBE0-D3(BJ)": 22.0, "r²SCAN-D4": -0.7}, {"member": "a silanol beside a methyl (a low-k SiOCH, as Si(OH)(CH3)(OSiH3)2), at its H–OSi(CH3)(OSiH3)2: Ru(C2H5)Cp(CO) + Si(OH)(CH3)(OSiH3)2 → RuH(OSi(CH3)(OSiH3)2)(C2H5)Cp(CO) (Cp is cyclopentadienyl, C5H5)", "note": "Ru(C2H5)Cp(CO) is a fragment of the precursor Ru(C2H5)Cp(CO)2, and the cost of making it is left out. Its own record has doubts.", "ωB97M-V": 22.5, "PW6B95-D3(BJ)": 24.7, "PBE0-D3(BJ)": 26.1, "r²SCAN-D4": 2.7}, {"member": "a silanol on nitride (silicon nitride, as Si(OH)(NH2)3), at its H–OSi(NH2)3: Ru(C2H5)Cp(CO) + Si(OH)(NH2)3 → RuH(OSi(NH2)3)(C2H5)Cp(CO) (Cp is cyclopentadienyl, C5H5)", "note": "Ru(C2H5)Cp(CO) is a fragment of the precursor Ru(C2H5)Cp(CO)2, and the cost of making it is left out. Its own record has doubts.", "ωB97M-V": 51.5, "PW6B95-D3(BJ)": 54.7, "PBE0-D3(BJ)": 52.1, "r²SCAN-D4": 28.0}, {"member": "a silazane ring of two Si (silicon nitride, as cyclo[NHSiH2NHSiH2]), at its H–cyclo[NSiH2NHSiH2]: Ru(C2H5)Cp(CO) + cyclo[NHSiH2NHSiH2] → RuH(cyclo[NSiH2NHSiH2])(C2H5)Cp(CO) (Cp is cyclopentadienyl, C5H5)", "note": "Ru(C2H5)Cp(CO) is a fragment of the precursor Ru(C2H5)Cp(CO)2, and the cost of making it is left out. Its own record has doubts.", "ωB97M-V": 51.0, "PW6B95-D3(BJ)": 55.5, "PBE0-D3(BJ)": 48.6, "r²SCAN-D4": 34.0}, {"member": "an amino group (silicon nitride, as Si(NH2)4), at its H–NHSi(NH2)3: Ru(C2H5)Cp(CO) + Si(NH2)4 → RuH(NHSi(NH2)3)(C2H5)Cp(CO) (Cp is cyclopentadienyl, C5H5)", "note": "Ru(C2H5)Cp(CO) is a fragment of the precursor Ru(C2H5)Cp(CO)2, and the cost of making it is left out. Its own record has doubts.", "ωB97M-V": 67.4, "PW6B95-D3(BJ)": 73.3, "PBE0-D3(BJ)": 67.3, "r²SCAN-D4": 51.2}, {"member": "an amino group on oxide (silicon oxynitride, as Si(NH2)(OSiH3)3), at its H–NHSi(OSiH3)3: Ru(C2H5)Cp(CO) + Si(NH2)(OSiH3)3 → RuH(NHSi(OSiH3)3)(C2H5)Cp(CO) (Cp is cyclopentadienyl, C5H5)", "note": "Ru(C2H5)Cp(CO) is a fragment of the precursor Ru(C2H5)Cp(CO)2, and the cost of making it is left out. Its own record has doubts.", "ωB97M-V": 41.7, "PW6B95-D3(BJ)": 45.3, "PBE0-D3(BJ)": 41.0, "r²SCAN-D4": 25.6}, {"member": "an imide bridge (silicon nitride, as SiH3NHSiH3), at its H–N(SiH3)2: Ru(C2H5)Cp(CO) + SiH3NHSiH3 → RuH(N(SiH3)2)(C2H5)Cp(CO) (Cp is cyclopentadienyl, C5H5)", "note": "Ru(C2H5)Cp(CO) is a fragment of the precursor Ru(C2H5)Cp(CO)2, and the cost of making it is left out. Its own record has doubts.", "ωB97M-V": 42.6, "PW6B95-D3(BJ)": 44.5, "PBE0-D3(BJ)": 41.7, "r²SCAN-D4": 27.8}, {"member": "an oxygen vacancy, which is an Si–Si bond (silica, as Si(OH)3(Si(OH)3)), at its Si–Si(OH)3: Ru(C2H5)Cp(CO) + Si(OH)3(Si(OH)3) → Ru(Si(OH)3)2(C2H5)Cp(CO) (Cp is cyclopentadienyl, C5H5)", "note": "Ru(C2H5)Cp(CO) is a fragment of the precursor Ru(C2H5)Cp(CO)2, and the cost of making it is left out.", "ωB97M-V": -168.8, "PW6B95-D3(BJ)": -154.7, "PBE0-D3(BJ)": -158.7, "r²SCAN-D4": -161.5}, {"member": "boron's hydroxyl (silica, as B(OH)(OSiH3)2), at its H–OB(OSiH3)2: Ru(C2H5)Cp(CO) + B(OH)(OSiH3)2 → RuH(OB(OSiH3)2)(C2H5)Cp(CO) (Cp is cyclopentadienyl, C5H5)", "note": "Ru(C2H5)Cp(CO) is a fragment of the precursor Ru(C2H5)Cp(CO)2, and the cost of making it is left out. Its own record has doubts.", "ωB97M-V": 30.7, "PW6B95-D3(BJ)": 38.5, "PBE0-D3(BJ)": 36.5, "r²SCAN-D4": 11.5}], "agreement": {"margin": 4.0, "all methods": {"on_each_member's_sign": {"agree": 10, "disagree": 0, "too_close_to_tell": 7}, "on_each_pair's_order": {"agree": 110, "disagree": 0, "too_close_to_tell": 26}}, "PW6B95-D3(BJ) against ωB97M-V": {"on_each_member's_sign": {"agree": 15, "disagree": 0, "too_close_to_tell": 2}, "on_each_pair's_order": {"agree": 118, "disagree": 0, "too_close_to_tell": 18}, "mean_difference": 4.73, "mean_absolute_difference_as_percent_of_the_mean_size": 10.7, "mean_absolute_difference_in_changes_between_members_as_percent_of_their_mean_size": 5.0}, "PBE0-D3(BJ) against ωB97M-V": {"on_each_member's_sign": {"agree": 15, "disagree": 0, "too_close_to_tell": 2}, "on_each_pair's_order": {"agree": 118, "disagree": 0, "too_close_to_tell": 18}, "mean_difference": 1.95, "mean_absolute_difference_as_percent_of_the_mean_size": 7.1, "mean_absolute_difference_in_changes_between_members_as_percent_of_their_mean_size": 7.7}, "r²SCAN-D4 against ωB97M-V": {"on_each_member's_sign": {"agree": 11, "disagree": 0, "too_close_to_tell": 6}, "on_each_pair's_order": {"agree": 113, "disagree": 0, "too_close_to_tell": 23}, "mean_difference": -16.0, "mean_absolute_difference_as_percent_of_the_mean_size": 38.1, "mean_absolute_difference_in_changes_between_members_as_percent_of_their_mean_size": 15.5}}}, {"quantity": "the enthalpy of the fastest path's highest saddle over the free reactants at 298 K, in kJ/mol", "methods_and_checks": ["Single points in def2-TZVPD in PySCF, on ωB97X-D3(BJ) structures (or in a few cases ωB97X-V's) that the learned potential OrbMol-v2 proposed, with harmonic thermal terms. Each is one reaction of free molecules in the gas, which was listed by rule, and the pair may react faster in another way. Against measurements on small molecules, ωB97M-V missed three of our five marks. Its reaction enthalpies are off by 7 kJ/mol on average (8%) in 27 cases with no transition metal, which passed, and by 20 (24%) in 14 with one, which missed. Its 16 rates of abstraction are off threefold on average, which passed. Its 12 other rates are off twentyfold, and their changes between like cases by 106%, which missed. The worst are its only two of transition metals: Ti(NMe2)4 with NH3 is ten million times too slow, for no known reason, and Fe(CO)4 with H2, which changes spin, 20,000 times too fast. Its 20 activation energies are off by 7 kJ/mol (42%), which missed. In that order CCSD(T), which lacks that Ti case, is off by 6%, 16%, elevenfold, eightfold and 21%. Four more cases have no calculated rate. Nearly all the rates are of silanes and germanes, and none is of Mo, W, Ru, Rh or Ir, nor of an exchange between centres, a silylation, an addition to an oxo or a transfer of O. The second reactant is a small molecule that stands for one site of a surface, and its other groups only cap the bonds that would go on into the solid. It's free in the gas, so it lacks the solid's stiffness, crowding and neighbouring sites, and a cap that bends round and binds can set a value or a trend. Each molecule is taken as a monomer, though some dimerise, as many of Al's do. No site's model was checked against a measurement on a surface. So a small difference between two sites may be chance."]}]}